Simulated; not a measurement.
{"formula": "ZrTeO5", "space_group": "C2/c", "property": "effective masses", "method": {"name": "r²SCAN without spin–orbit coupling or phonons, as the bare bands' conductivity masses, averaged over each edge's carriers at 300 K", "program": "The DFT code and BoltzTraP2 26.3.1", "known_error": "In our tests against HSE06 with spin–orbit coupling, r²SCAN's mean masses were 8% off for the electrons of 12 semiconductors and 13% off for the holes of nine, which were mostly too light."}, "notes": ["A carrier's mass is the harmonic mean over directions.", "The distance to the next band is the least at one k-point, among the states within 0.1 eV of the edge.", "Coordinates of k are in the reciprocal axes of the conventional cell.", "The remaining notes are on the crystal's structure and ground state.", "The gap in r²SCAN is typically 20 to 30% too narrow, by our tests."], "structure": {"cell": {"a": 8.547, "b": 6.223, "c": 7.372, "beta": 115.44}, "sites": [["Zr", "4e", 0, 0.4632, 0.25], ["Te", "4a", 0, 0, 0], ["O", "4e", 0, 0.1014, 0.25], ["O", "8f", 0.012, 0.3028, 0.9667], ["O", "8f", 0.2407, 0.0226, 0.6251]], "relaxed_in": "r²SCAN", "starting_structure": "a guess, made by putting other elements into another crystal's structure, and relaxing or resizing it with learned potentials"}, "values": {"electron_mass_mₑ": 0.53, "electron_masses_by_direction_mₑ": {"normal to the bc plane": 0.32, "along b": 0.6, "along c": 1.1}, "electron_density_of_states_mass_mₑ": 0.59, "effective_density_of_conduction_states_at_300_K_per_cm3": 1.1e+19, "conduction_bottom_at": "zone-boundary point k = (1, 0, 0)", "distance_to_the_next_conduction_band_eV": 1.86, "hole_mass_mₑ": 2.1, "hole_masses_by_direction_mₑ": {"along b": 1.6, "normal to the bc plane": 1.7, "along c": 4.6}, "hole_density_of_states_mass_mₑ": 2.2, "effective_density_of_valence_states_at_300_K_per_cm3": 8.3e+19, "valence_top_at": "Γ", "distance_to_the_next_valence_band_eV": 0.21}, "ground_state": {"method": "r²SCAN", "program": "dft", "energy_above_hull_meV_per_atom": 0, "magnetic_order": "none"}, "run_times": {"this_property": ["r²SCAN single point with band energies, 5 runs (14 atoms, 63 k-points): from 7 s (bands at 86 k-points) to 15 s (bands at 320 k-points) on 16 vCPUs (AMD EPYC), summing to 59 s.", "BoltzTraP2, band interpolation and Boltzmann transport (14 atoms, 3 bands, 605 irreducible k-points): 6 s on 4 vCPUs (AMD EPYC).", "Together these used 16 vCPU-minutes."]}}